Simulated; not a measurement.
{"series": "The 180° wall on (100), with the tetragonal pattern reversed and the polar layers in register, moving so that the threefold oxygens pass through the cations' plane, into the next tetrahedron along c, in ZrO₂, on its own relaxed lattice, with a defect at (0.25, 0.25, 0.25) of the non-polar parent's cell, in a supercell of 192 sites", "what_changes": "the defect", "about": "These values are gathered from the members' own records, and the series may have further members that aren't given here. A pair of members is compared in the methods that have both. The methods disagree on it if two put it in opposite orders, each by more than any stated margin, and it's otherwise too close to tell if one is within that margin. Signs are counted likewise. A percentage is null where the mean size is within the margin. Agreement between methods doesn't show that they're right.", "quantities": [{"quantity": "the defect's binding energy to the wall, in eV", "methods_and_checks": ["Plane-wave PAW DFT at 0 K in the DFT code. The structures are r²SCAN+rVV10's, and the other methods are single points on those, scaled to their own lattices. No measured binding energy was found. In cells of 1.5 to 2.25 times the area, those of 54 cases in wurtzites changed on average by 7% of their mean size (one more took another form), three in PbTiO₃ by 27% and nine in HfO₂ by 23%."], "members": [{"member": "N in place of O, with a charge of −1", "r²SCAN+rVV10": -0.009, "r²SCAN": -0.009, "PBEsol": -0.007, "LDA": -0.005, "HSE06": -0.009}, {"member": "a vacancy of O, neutral", "r²SCAN+rVV10": 0.108, "r²SCAN": 0.113, "PBEsol": 0.119, "LDA": 0.119, "HSE06": 0.118}, {"member": "a vacancy of O, with a charge of +2", "note": "At 1 of its places the flat wall was no minimum, and all or part of it moved with no barrier.", "r²SCAN+rVV10": 0.313, "r²SCAN": 0.358, "PBEsol": 0.311, "LDA": 0.264, "HSE06": 0.398}], "agreement": {"margin": 0.02, "all methods": {"on_each_member's_sign": {"agree": 2, "disagree": 0, "too_close_to_tell": 1}, "on_each_pair's_order": {"agree": 3, "disagree": 0}}, "r²SCAN against r²SCAN+rVV10": {"on_each_member's_sign": {"agree": 2, "disagree": 0, "too_close_to_tell": 1}, "on_each_pair's_order": {"agree": 3, "disagree": 0}, "mean_difference": 0.0167, "mean_absolute_difference_as_percent_of_the_mean_size": 11.6, "mean_absolute_difference_in_changes_between_members_as_percent_of_their_mean_size": 14.0}, "PBEsol against r²SCAN+rVV10": {"on_each_member's_sign": {"agree": 2, "disagree": 0, "too_close_to_tell": 1}, "on_each_pair's_order": {"agree": 3, "disagree": 0}, "mean_difference": 0.00367, "mean_absolute_difference_as_percent_of_the_mean_size": 3.5, "mean_absolute_difference_in_changes_between_members_as_percent_of_their_mean_size": 4.0}, "LDA against r²SCAN+rVV10": {"on_each_member's_sign": {"agree": 2, "disagree": 0, "too_close_to_tell": 1}, "on_each_pair's_order": {"agree": 3, "disagree": 0}, "mean_difference": -0.0113, "mean_absolute_difference_as_percent_of_the_mean_size": 14.9, "mean_absolute_difference_in_changes_between_members_as_percent_of_their_mean_size": 18.6}, "HSE06 against r²SCAN+rVV10": {"on_each_member's_sign": {"agree": 2, "disagree": 0, "too_close_to_tell": 1}, "on_each_pair's_order": {"agree": 3, "disagree": 0}, "mean_difference": 0.0317, "mean_absolute_difference_as_percent_of_the_mean_size": 22.1, "mean_absolute_difference_in_changes_between_members_as_percent_of_their_mean_size": 26.4}}}, {"quantity": "the barrier of the step through the defect, as the mean of its two directions, less the clean wall's, in eV", "methods_and_checks": ["Plane-wave PAW DFT at 0 K in the DFT code. The structures are r²SCAN+rVV10's, and the other methods are single points on those, scaled to their own lattices. These barriers are for a periodic cell, and none has been checked against a measurement. In AlN eight defects' effects on one changed by 100% of their mean size, on average, in a cell of twice the area."], "members": [{"member": "N in place of O, with a charge of −1", "r²SCAN+rVV10": 0.029, "r²SCAN": 0.032, "PBEsol": 0.028, "LDA": 0.025, "HSE06": 0.034}, {"member": "a vacancy of O, neutral", "r²SCAN+rVV10": 0.041, "r²SCAN": 0.04, "PBEsol": 0.034, "LDA": 0.033, "HSE06": 0.043}], "agreement": {"margin": 0.02, "all methods": {"on_each_member's_sign": {"agree": 2, "disagree": 0}, "on_each_pair's_order": {"agree": 0, "disagree": 0, "too_close_to_tell": 1}}, "r²SCAN against r²SCAN+rVV10": {"on_each_member's_sign": {"agree": 2, "disagree": 0}, "on_each_pair's_order": {"agree": 0, "disagree": 0, "too_close_to_tell": 1}, "mean_difference": 0.001, "mean_absolute_difference_as_percent_of_the_mean_size": 5.7, "mean_absolute_difference_in_changes_between_members_as_percent_of_their_mean_size": null}, "PBEsol against r²SCAN+rVV10": {"on_each_member's_sign": {"agree": 2, "disagree": 0}, "on_each_pair's_order": {"agree": 0, "disagree": 0, "too_close_to_tell": 1}, "mean_difference": -0.004, "mean_absolute_difference_as_percent_of_the_mean_size": 11.4, "mean_absolute_difference_in_changes_between_members_as_percent_of_their_mean_size": null}, "LDA against r²SCAN+rVV10": {"on_each_member's_sign": {"agree": 2, "disagree": 0}, "on_each_pair's_order": {"agree": 0, "disagree": 0, "too_close_to_tell": 1}, "mean_difference": -0.006, "mean_absolute_difference_as_percent_of_the_mean_size": 17.1, "mean_absolute_difference_in_changes_between_members_as_percent_of_their_mean_size": null}, "HSE06 against r²SCAN+rVV10": {"on_each_member's_sign": {"agree": 2, "disagree": 0}, "on_each_pair's_order": {"agree": 0, "disagree": 0, "too_close_to_tell": 1}, "mean_difference": 0.0035, "mean_absolute_difference_as_percent_of_the_mean_size": 10.0, "mean_absolute_difference_in_changes_between_members_as_percent_of_their_mean_size": null}}}, {"quantity": "the highest climb to pass the defect, in the harder direction, less the clean wall's barrier, in eV", "methods_and_checks": ["Plane-wave PAW DFT at 0 K in the DFT code. The structures are r²SCAN+rVV10's, and the other methods are single points on those, scaled to their own lattices. These barriers are for a periodic cell, and none has been checked against a measurement. In AlN eight defects' effects on one changed by 100% of their mean size, on average, in a cell of twice the area."], "members": [{"member": "N in place of O, with a charge of −1", "r²SCAN+rVV10": 0.162, "r²SCAN": 0.169, "PBEsol": 0.153, "LDA": 0.151, "HSE06": 0.173}, {"member": "a vacancy of O, neutral", "r²SCAN+rVV10": 0.112, "r²SCAN": 0.118, "PBEsol": 0.122, "LDA": 0.121, "HSE06": 0.122}, {"member": "a vacancy of O, with a charge of +2", "note": "At 1 of its places the flat wall was no minimum, and all or part of it moved with no barrier.", "r²SCAN+rVV10": 0.315, "r²SCAN": 0.359, "PBEsol": 0.318, "LDA": 0.277, "HSE06": 0.399}], "agreement": {"margin": 0.02, "all methods": {"on_each_member's_sign": {"agree": 3, "disagree": 0}, "on_each_pair's_order": {"agree": 3, "disagree": 0}}, "r²SCAN against r²SCAN+rVV10": {"on_each_member's_sign": {"agree": 3, "disagree": 0}, "on_each_pair's_order": {"agree": 3, "disagree": 0}, "mean_difference": 0.019, "mean_absolute_difference_as_percent_of_the_mean_size": 9.7, "mean_absolute_difference_in_changes_between_members_as_percent_of_their_mean_size": 18.7}, "PBEsol against r²SCAN+rVV10": {"on_each_member's_sign": {"agree": 3, "disagree": 0}, "on_each_pair's_order": {"agree": 3, "disagree": 0}, "mean_difference": 0.00133, "mean_absolute_difference_as_percent_of_the_mean_size": 3.7, "mean_absolute_difference_in_changes_between_members_as_percent_of_their_mean_size": 9.4}, "LDA against r²SCAN+rVV10": {"on_each_member's_sign": {"agree": 3, "disagree": 0}, "on_each_pair's_order": {"agree": 3, "disagree": 0}, "mean_difference": -0.0133, "mean_absolute_difference_as_percent_of_the_mean_size": 9.8, "mean_absolute_difference_in_changes_between_members_as_percent_of_their_mean_size": 23.2}, "HSE06 against r²SCAN+rVV10": {"on_each_member's_sign": {"agree": 3, "disagree": 0}, "on_each_pair's_order": {"agree": 3, "disagree": 0}, "mean_difference": 0.035, "mean_absolute_difference_as_percent_of_the_mean_size": 17.8, "mean_absolute_difference_in_changes_between_members_as_percent_of_their_mean_size": 36.5}}}]}